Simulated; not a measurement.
{"series": "Pairs of Ga on a site of Al with a defect on a site of O in θ-Al2O3, at the charge +1", "what_changes": "the partner", "about": "These values are gathered from the members' own records, and the series may have further members that aren't given here. A pair of members is compared in the methods that have both. The methods disagree on it if two put it in opposite orders, each by more than any stated margin, and it's otherwise too close to tell if one is within that margin. Signs are counted likewise. A percentage is null where the mean size is within the margin. Agreement between methods doesn't show that they're right.", "quantities": [{"quantity": "the relaxation volume with the Fermi level tied to the conduction band's edge, in Å³", "methods_and_checks": ["Plane-wave PAW DFT, from supercells' stresses, with each method on its own lattice. Against measurements, and as a share of their mean size, HSE06 missed the volumes of 12 dopants in Si, Ge, GaAs and diamond by 20% on average, the pressure shifts of 16 levels in Si, Ge, GaAs and InP by 19%, and the traceless dipoles of 6 defects in Si and diamond by 26%, with every clear sign right. Most of those levels' shifts are largely the band's own. No other host was checked, and so no oxide or nitride."], "members": [{"member": "F on a site of O", "note": "In the search this pair lay above its separated parts at every Fermi level, so it isn't bound, and would last only while they can't move.", "HSE06": 11.1, "DD-r²SCAN": 10.7, "r²SCAN": 10.7}, {"member": "N on a site of O", "HSE06": 13.5, "DD-r²SCAN": 13.2, "r²SCAN": 13.2}], "agreement": {"margin": 0.7, "all methods": {"on_each_member's_sign": {"agree": 2, "disagree": 0}, "on_each_pair's_order": {"agree": 1, "disagree": 0}}, "DD-r²SCAN against HSE06": {"on_each_member's_sign": {"agree": 2, "disagree": 0}, "on_each_pair's_order": {"agree": 1, "disagree": 0}, "mean_difference": -0.35, "mean_absolute_difference_as_percent_of_the_mean_size": 2.8, "mean_absolute_difference_in_changes_between_members_as_percent_of_their_mean_size": 4.2}, "r²SCAN against HSE06": {"on_each_member's_sign": {"agree": 2, "disagree": 0}, "on_each_pair's_order": {"agree": 1, "disagree": 0}, "mean_difference": -0.35, "mean_absolute_difference_as_percent_of_the_mean_size": 2.8, "mean_absolute_difference_in_changes_between_members_as_percent_of_their_mean_size": 4.2}}}]}